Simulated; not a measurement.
{"property": "energy of slip along a plane", "host": "TiAl", "host_structure": "L1₀", "slip": "slip by 1/2[1 -1 0] on (1 1 1)", "condition": "−2% of biaxial strain", "series": ["The slip by 1/2[1 -1 0] on (1 1 1) in L1₀ TiAl, by biaxial strain"], "definition": "It's the generalised stacking-fault energy: the excess over the perfect crystal, for each unit of area, as the crystal above a plane slips on that below. Its highest value is the unstable fault energy, and isn't a dislocation's Peierls barrier. On the straight path the atoms and the cell relax only along the normal. Its second half mirrors its first. On the free path they also relax sideways, at right angles to the vector. No atom relaxes along the vector, and the plane keeps its smallest cell, so a lower route may exist. The strain lies in the fault's plane, and the crystal is free along the normal.", "method": "r²SCAN, with plane waves and PAW, in a leaning periodic cell of 18 atoms with no vacuum, and one slip plane in its 21 Å. The learned potential PET-MAD mapped 121 shifts, up to 1.0 Å to either side of the straight path, in the unstrained neutral crystal. Its lowest route gave the free path's starts. The plane waves faded out smoothly about a cutoff of 360 eV, with Gaussian smearing of 0.2 eV, and energies are taken to zero width. It was relaxed on 12×7×2 (generalised) k-points, and its energy is on 20×12×2 (generalised). The DFT code's search for lower electronic states ran on each final structure, and included magnetic ones. PBEsol, RPBE and LDA repeated the highest points as single points on r²SCAN's structures, at 330, 330 and 330 eV. The structures were scaled by 0.994 for PBEsol, 1.012 for RPBE and 0.984 for LDA, which brings the pure host to that functional's own volume. There is no spin–orbit coupling, and no vibration or temperature. Neighbours are listed out to 3.43 Å, or to 1.22 times the nearest one's distance if that is more.", "known_errors": "The energy of slip hasn't been checked against measurements. Cells half as long again moved six curves' tops by 0.3% on average. A search on a wider grid, with about four times the points, found no lower unbroken path for any of 20 curves drawn at random. The effect of strain or of carriers hasn't been checked against measurements.", "geometry_r2SCAN": {"vector_in_the_printed_cells_ang": [-2.756, 0.0, 0.0], "its_length_ang": 2.756, "gap_between_the_atomic_planes_ang": 2.33}, "straight_path": {"highest_energy_mJ_per_m2": {"r2SCAN": 969, "PBEsol": 905, "RPBE": 828, "LDA": 935}, "agreement": "The methods agree on the sign. They span 141, or 16% of their mean size.", "its_share_of_the_vector": 0.5, "steepest_slope_r2SCAN_GPa": 11.85, "curve_r2SCAN": {"share_of_the_vector": [0.1, 0.2, 0.3, 0.4, 0.5], "energy_mJ_per_m2": [113, 394, 704, 902, 969], "restoring_stress_GPa": [7.77, 11.65, 9.58, 4.74, 0.0], "expansion_along_the_normal_ang": [0.02, 0.08, 0.16, 0.23, 0.25], "shortest_distance_across_the_plane_ang": ["Al–Ti 2.73", "Al–Ti 2.69", "Ti–Al 2.70", "Ti–Al 2.72", "Ti–Al 2.73"]}, "at_the_highest_point_r2SCAN": {"on_the_coarser_mesh_mJ_per_m2": 980, "nearest_inequivalent_atoms": [{"element": "Ti", "height_ang": -3.59, "neighbours_ang": "2 Ti at 2.756, 4 Al at 2.786, 2 Al at 2.804, 1 Ti at 2.813, 2 Al at 2.831, 1 Ti at 2.844", "bader_charge_e": 0.75}, {"element": "Al", "height_ang": -3.57, "neighbours_ang": "2 Al at 2.756, 1 Al at 2.775, 4 Ti at 2.786, 1 Al at 2.832, 4 Ti at 2.843", "bader_charge_e": -0.72}, {"element": "Al", "height_ang": -1.3, "neighbours_ang": "1 Ti at 2.726, 2 Al at 2.756, 1 Al at 2.775, 4 Ti at 2.787, 2 Ti at 2.804, 2 Al at 3.390", "bader_charge_e": -0.82}, {"element": "Ti", "height_ang": -1.23, "neighbours_ang": "1 Al at 2.726, 2 Ti at 2.756, 4 Al at 2.787, 2 Al at 2.843, 1 Ti at 2.844, 2 Ti at 3.288", "bader_charge_e": 0.79}, {"element": "Ti", "height_ang": 1.3, "neighbours_ang": "1 Al at 2.726, 2 Ti at 2.756, 4 Al at 2.787, 2 Al at 2.843, 1 Ti at 2.844, 2 Ti at 3.288", "bader_charge_e": 0.79}, {"element": "Al", "height_ang": 1.36, "neighbours_ang": "1 Ti at 2.726, 2 Al at 2.756, 1 Al at 2.775, 4 Ti at 2.787, 2 Ti at 2.804, 2 Al at 3.390", "bader_charge_e": -0.82}], "cell_ang": [[2.756, 0.0, 0.0], [0.0, 4.842, 0.0], [-1.378, 0.247, 21.218]], "atoms_ang": ["Ti 0.000 1.678 1.028", "Al 1.378 4.099 1.028", "Ti 0.000 0.091 3.359", "Al 1.378 2.512 3.355", "Ti 0.000 3.347 5.682", "Al 1.378 0.926 5.700", "Ti 0.000 1.760 8.042", "Al 1.378 4.181 7.977", "Ti 1.378 0.174 10.572", "Al 0.000 2.595 10.637", "Ti 1.378 3.429 12.932", "Al 0.000 1.008 12.914", "Ti 1.378 1.842 15.255", "Al 0.000 4.264 15.260", "Ti 1.378 0.256 17.586", "Al 0.000 2.677 17.586", "Ti 1.378 3.511 19.916", "Al 0.000 1.090 19.916"]}}, "free_path": {"highest_energy_mJ_per_m2": {"r2SCAN": 615, "PBEsol": 551, "RPBE": 520, "LDA": 574}, "agreement": "The methods agree on the sign. They span 95, or 17% of their mean size.", "its_share_of_the_vector": 0.34, "curve_r2SCAN": {"share_of_the_vector": [0.1, 0.2, 0.3, 0.34, 0.4, 0.5, 0.6, 0.7, 0.8, 0.9], "energy_mJ_per_m2": [110, 365, 587, 615, 555, 448, 555, 587, 365, 110], "restoring_stress_GPa": [7.44, 9.7, 4.9, 0.05, -5.36, 0.0, 5.36, -4.9, -9.7, -7.44], "expansion_along_the_normal_ang": [0.02, 0.06, 0.08, 0.05, 0.01, -0.02, 0.01, 0.08, 0.06, 0.02], "move_to_the_side_ang": [-0.06, -0.2, -0.43, -0.61, -0.85, -0.97, -0.85, -0.43, -0.2, -0.06], "shortest_distance_across_the_plane_ang": ["Al–Ti 2.74", "Ti–Al 2.73", "Al–Ti 2.78", "Al–Al 2.75", "Ti–Ti 2.71", "Ti–Ti 2.76", "Ti–Ti 2.71", "Al–Ti 2.78", "Ti–Al 2.73", "Al–Ti 2.74"]}, "at_the_highest_point_r2SCAN": {"on_the_coarser_mesh_mJ_per_m2": 625, "nearest_inequivalent_atoms": [{"element": "Al", "height_ang": -3.56, "neighbours_ang": "2 Al at 2.756, 2 Ti at 2.778, 2 Ti at 2.794, 1 Al at 2.799, 2 Ti at 2.815, 2 Ti at 2.822, 1 Al at 2.829", "bader_charge_e": -0.72}, {"element": "Al", "height_ang": 1.16, "neighbours_ang": "2 Ti at 2.747, 1 Al at 2.748, 2 Al at 2.756, 2 Ti at 2.825, 1 Al at 2.829, 3 Ti at 2.833, 1 Al at 3.160", "bader_charge_e": -0.76}, {"element": "Ti", "height_ang": 1.2, "neighbours_ang": "2 Al at 2.747, 2 Ti at 2.756, 1 Ti at 2.786, 1 Ti at 2.801, 2 Al at 2.815, 2 Al at 2.825, 1 Al at 2.835, 1 Ti at 3.192", "bader_charge_e": 0.73}, {"element": "Ti", "height_ang": 3.49, "neighbours_ang": "2 Ti at 2.756, 2 Al at 2.778, 2 Al at 2.794, 1 Ti at 2.801, 1 Ti at 2.822, 2 Al at 2.832, 2 Al at 2.847", "bader_charge_e": 0.75}, {"element": "Al", "height_ang": 3.52, "neighbours_ang": "2 Al at 2.756, 2 Ti at 2.778, 2 Ti at 2.794, 1 Al at 2.799, 2 Ti at 2.815, 2 Ti at 2.822, 1 Al at 2.829", "bader_charge_e": -0.72}], "cell_ang": [[2.756, 0.0, 0.0], [0.0, 4.842, 0.0], [-0.937, 0.859, 21.026]], "atoms_ang": ["Ti 0.000 1.667 1.133", "Al 1.378 4.090 1.134", "Ti 0.000 4.925 3.462", "Al 1.378 2.507 3.466", "Ti 0.000 3.357 5.808", "Al 1.378 0.927 5.776", "Ti 0.000 1.738 8.093", "Al 1.378 4.203 8.133", "Ti 1.819 0.792 10.540", "Al 0.441 3.168 10.500", "Ti 1.819 4.014 12.825", "Al 0.441 1.602 12.857", "Ti 1.819 2.446 15.171", "Al 0.441 4.864 15.167", "Ti 1.819 0.863 17.500", "Al 0.441 3.282 17.499", "Ti 1.819 4.115 19.829", "Al 0.441 1.694 19.829"]}}, "perfect_crystal_r2SCAN": {"space_group": "P4/mmm (123)", "unstrained_cell_to_which_the_indices_refer": {"a_ang": 3.977, "b_ang": 3.977, "c_ang": 4.062, "alpha": 90.0, "beta": 90.0, "gamma": 90.0}, "bulk_modulus_at_fixed_shape_and_sites_GPa": 121, "stress_xx_yy_zz_GPa_tension_positive": [-6.0, -6.9, 0.0], "atoms": [{"element": "Ti", "neighbours_ang": "2 Ti at 2.756, 4 Al at 2.786, 2 Ti at 2.819, 4 Al at 2.833", "bader_charge_e": 0.75}, {"element": "Al", "neighbours_ang": "2 Al at 2.756, 4 Ti at 2.786, 2 Al at 2.819, 4 Ti at 2.833", "bader_charge_e": -0.75}]}, "notes_on_the_results": {"doubts": ["For 11 of the structures r²SCAN's search found a state with moments on most atoms of an element, of up to 0.7 μB, and up to 1.7 meV an atom lower. The host isn't a magnet, so that was taken as the functional's error, and the state without spin is given."]}, "run_times": ["r²SCAN relaxation of the perfect crystal, in the DFT code (2 atoms): 26 s on 8 vCPUs (AMD EPYC).", "a search of paths of slip on the learned potential PET-MAD (12 atoms): 27 s on 16 vCPUs (AMD EPYC).", "r²SCAN single points of the perfect crystal, in the DFT code (18 atoms): 340 s on 8 vCPUs (AMD EPYC).", "r²SCAN relaxations and single points along a slip, in the DFT code, 4 runs (18 atoms): 444 to 11,970 s each on 16 vCPUs (AMD EPYC, AMD EPYC 9755, Intel Xeon 6975P-C).", "PBEsol search for the perfect crystal's volume, in the DFT code (2 atoms): 9 s on 8 vCPUs (AMD EPYC).", "PBEsol single points on r²SCAN's structures, in the DFT code (18 atoms): 138 s on 16 vCPUs (AMD EPYC).", "RPBE search for the perfect crystal's volume, in the DFT code (2 atoms): 12 s on 8 vCPUs (AMD EPYC).", "RPBE single points on r²SCAN's structures, in the DFT code (18 atoms): 198 s on 16 vCPUs (Intel Xeon).", "LDA search for the perfect crystal's volume, in the DFT code (2 atoms): 6 s on 8 vCPUs (AMD EPYC).", "LDA single points on r²SCAN's structures, in the DFT code (18 atoms): 137 s on 16 vCPUs (Intel Xeon)."]}